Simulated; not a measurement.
{"formula": "V3P2", "space_group": "P4/m", "property": "magnetocrystalline anisotropy and orbital moments", "method": {"name": "r²SCAN with spin–orbit coupling, in the projected form, by second variation, summed by tetrahedra, without the spins' canting", "program": "dft", "known_error": "On 20 ferromagnetic metals in our tests, given their measured structures and orders, it had the measured easy direction for 16 and the anisotropy constant within a factor of two for 10, but another order can reverse its sign. r²SCAN has no unique form for spins that can tilt. On 60 random magnets with small cells, in the DFT code but with smearing, older PAW data and coarser k-meshes, the spin–orbit part in its multicollinear form, which we trust less, differed from the projected form's by a median of 21%, and had the other sign for 6."}, "notes": ["In the calculated order, spins are opposed in all of the V2–V4 pairs at 2.62 Å and in none of the V4–V4 pairs at 2.95 Å. An element's sites are numbered as they come in the structure. The real crystal's pattern can be another.", "The anisotropy is for 0 K, and includes the dipolar energy. We haven't tested the orbital moments against measurements.", "The remaining notes are on the crystal's structure and ground state.", "r²SCAN can give a metal moments that are too large, or that the real one lacks, and can choose the wrong order."], "caution": "Some of these results are doubtful; see the notes after them.", "structure": {"cell": {"a": 9.099, "c": 3.174}, "sites": [["V", "1a", 0, 0, 0], ["V", "1d", 0.5, 0.5, 0.5], ["V", "2e", 0, 0.5, 0], ["V", "4j", 0.3129, 0.3675, 0], ["V", "4k", 0.1043, 0.784, 0.5], ["P", "4j", 0.0868, 0.2523, 0], ["P", "4k", 0.219, 0.5444, 0.5]], "relaxed_in": "r²SCAN", "starting_structure": "a guess, made by putting other elements into another crystal's structure, and relaxing or resizing it with learned potentials"}, "values": {"anisotropy_constant_MJ_per_m3": 0.0028, "anisotropy_energy_meV_per_magnetic_atom": 0.0007, "easy_axis": "c", "direction_is_clear_of_the_k_point_error": false, "spin_magnetisation_T": 0.16, "orbital_moments_μB": {"spins along c": {"V1": -0.003, "V2": -0.006, "V3": -0.01, "V4": -0.003, "V5": -0.005}, "spins along a": {"V1": -0.006, "V2": -0.007, "V3": -0.016, "V4": -0.006, "V5": -0.003}}}, "ground_state": {"method": "r²SCAN", "program": "dft", "energy_above_hull_meV_per_atom": 0, "magnetic_order": "ferrimagnetic", "kind_of_order_is_decided_in_this_method": false}, "notes_on_the_results": {"notes": ["Spin–orbit coupling is added to the collinear state by second variation. In r²SCAN the spin moments within atomic spheres are V1 0.44, V2 −0.56, V3 1.46, V4 0.60, V5 −0.51, P2 −0.03 μB. The magnetic atoms are taken to be those of V2, V3 and V4.", "The easy axis comes out as c. Spins at right angles to it, along a, cost 0.0007 meV per magnetic atom more, so K = 0.0028 MJ/m³, to within about 0.0017 from the k-points and how they are summed. K is too near its error, so which direction is easier isn't settled.", "In meV per magnetic atom, the energy along a less that along c is made of −0.0035 from spin–orbit coupling in second variation with smearing, −0.0001 from removing the smearing and +0.0042 from the dipolar fields between the atoms (without a sample's shape). Half the change in each element's spin–orbit energy is V −0.0042, P +0.0007. That splits what two elements cause together equally between them, and would add up to the first part if second order were exact.", "Orbital moments are means over a site's atoms, projected on orthogonalised (Löwdin) atomic orbitals, in second variation, and positive where parallel to the atom's spin.", "The anisotropy field 2|K|/M would be 0.043 T and the hardness 0.36, but no field, magnetic hardness or energy product is given as a value, since K's sign isn't settled.", "The dipolar part is summed over the spin density of the run without spin–orbit coupling. It leaves out each atom's field on itself, taking an atom to be all the points that lie nearest to it. With touching spheres as the atoms, it would be +0.0046 meV per magnetic atom, in place of +0.0042.", "In its projected form, r²SCAN sees the spin density only along the direction that is being tested, so a tilt of the spins away from that direction has no exchange field. Symmetry lets the spins cant when they lie along some of these directions. The projected form leaves out the energy of that canting, which can exceed the whole anisotropy, and reverse its sign.", "The finest k-mesh has 1,296 points. The directions' energies are summed on it by tetrahedra, which have no smearing but converge more slowly with the k-mesh. The density, the spin and orbital moments and the elements' shares have a Gaussian smearing of 0.1 eV. The PAW data and the cutoff, of 429 eV, are the defaults of the DFT code.", "The remaining notes are on the crystal's structure and ground state.", "The magnetic order is undecided, since the lowest states are too close to rank with confidence."]}, "run_times": {"this_property": ["r²SCAN single point (20 atoms, 162 k-points, spin-polarised): 22 s on 8 vCPUs (Intel Xeon).", "NumPy and SciPy, dipolar sum over the spin density: 9 s on 8 vCPUs (Intel Xeon).", "r²SCAN single point with force-theorem magnetic anisotropy, continued from the converged state (20 atoms, 162 k-points, 1,296-point k-mesh for the non-self-consistent bands, spin-polarised): 3.3 min on 8 vCPUs (Intel Xeon).", "Together these used 31 vCPU-minutes."]}}